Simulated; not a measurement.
{"formula": "GaRhS3", "space_group": "Pnma", "property": "lattice thermal conductivity", "of": {"temperature_K": 300}, "method": {"name": "the phonons' Boltzmann equation with three-phonon, four-phonon and isotope scattering, and wave-like tunnelling between branches, on forces from r²SCAN", "program": "The DFT code, phono3py 4.13 and FourPhonon 1.3, with our own scripts for the force constants", "known_error": "In our test of r²SCAN near 300 K on 44 crystals that are bonded in three dimensions, it lay typically 13% above single crystals' measured values and 50% above polycrystals', and one in ten was off by a factor of 2."}, "notes": ["The conductivity is a mean over directions, for the perfect lattice as it is at 0 K, whether or not that survives to this temperature.", "The force constants were fitted to the forces in 70 randomly displaced supercells, with Born charges found by perturbation theory with r²SCAN.", "The strongest bonds set the cubic forces' share, which says little of a loosely held atom.", "The carriers' medians are weighted by the heat that each mode carries, and that of the free path needn't be the product of the other two. These medians follow whichever modes still carry the heat, so more scattering can raise them.", "The carriers' speed along a direction is only its part that way, and the figures that name no direction are of the mean.", "Branches are counted from the lowest at each wavevector.", "The phonons' mesh has 325 wavevectors, and a listed mode's share of the heat is that of all its equivalent wavevectors together. The modes nearest Γ also stand for the longer waves that the mesh misses, so their shares, and those of the lowest frequencies, depend on the mesh.", "The grains' walls are taken to scatter every phonon. The values by axis within one grain include tunnelling.", "The crystal is taken as perfectly ordered, and any mixing of its elements on one kind of site, as in a solid solution, would usually lower the conductivity, and greatly if their masses differ widely.", "An element's sites are numbered in the order in which the structure lists them.", "Wavevectors q are in the reciprocal axes of the conventional cell.", "The remaining notes are on the crystal's structure and ground state.", "The gap in r²SCAN is typically 20 to 30% too narrow, by our tests."], "structure": {"cell": {"a": 9.698, "b": 3.613, "c": 11.928}, "sites": [["Ga", "4c", 0.2435, 0.25, 0.204], ["Rh", "4c", 0.4058, 0.25, 0.8928], ["S", "4c", 0.2586, 0.25, 0.3941], ["S", "4c", 0.3997, 0.25, 0.6901], ["S", "4c", 0.4351, 0.25, 0.0913]], "relaxed_in": "r²SCAN", "starting_structure": "a guess, made by putting other elements into another crystal's structure, and relaxing or resizing it with learned potentials"}, "values": {"conductivity_W_per_m_K": 22, "conductivity_by_axis_W_per_m_K": {"a": 9.8, "b": 45, "c": 11}, "isotopically_pure_conductivity_W_per_m_K": 23, "conductivity_in_100_nm_grains_W_per_m_K": 10, "conductivity_by_axis_within_one_100_nm_grain_W_per_m_K": {"a": 3.7, "b": 22, "c": 4.5}, "frequency_below_which_heat_is_carried_in_100_nm_grains_cm-1": {"50%": 84, "90%": 151}, "percent_of_heat_by_the_lowest_three_branches_in_100_nm_grains": 30, "lattice_thermal_diffusivity_mm2_per_s": 13, "isochoric_heat_capacity_MJ_per_m3_K": 1.74, "heat_carriers": {"median_free_path_nm": 100, "median_speed_km_per_s": 2.4, "median_lifetime_ps": 39, "percent_of_heat_capacity_that_carries_half_the_heat": 2.7}, "heat_carriers_along_the_best_direction": {"median_speed_km_per_s": 2.2, "median_lifetime_ps": 32, "percent_of_heat_capacity_that_carries_half_the_heat": 2.8}, "heat_carriers_along_the_worst_direction": {"median_speed_km_per_s": 1.6, "median_lifetime_ps": 82, "percent_of_heat_capacity_that_carries_half_the_heat": 0.35}, "frequency_below_which_heat_is_carried_cm-1": {"50%": 60, "90%": 128}, "percent_of_heat_by_frequency_cm-1": {"0 to 20": 9, "20 to 40": 19, "40 to 60": 21, "60 to 80": 13, "80 to 100": 15, "100 to 120": 10, "120 to 140": 6, "140 to 160": 3, "over 160": 4}, "percent_of_heat_by_branch": {"1": 20, "2": 16, "3": 8, "4": 13, "5": 6, "6": 5, "7 to 60": 31}, "modes_that_carry_the_most_heat": [{"branch": 4, "at": "q = (0, 1/13, 0)", "equivalent_wavevectors": 2, "frequency_cm-1": 42, "speed_km_per_s": 5.4, "lifetime_ps": 120, "percent_of_heat": 2.2}, {"branch": 4, "at": "q = (0, 1/13, 1/5)", "equivalent_wavevectors": 4, "frequency_cm-1": 45, "speed_km_per_s": 4.8, "lifetime_ps": 95, "percent_of_heat": 2.1}, {"branch": 4, "at": "q = (1/5, 1/13, 0)", "equivalent_wavevectors": 4, "frequency_cm-1": 47, "speed_km_per_s": 4.6, "lifetime_ps": 84, "percent_of_heat": 1.7}, {"branch": 4, "at": "q = (1/5, 1/13, 1/5)", "equivalent_wavevectors": 8, "frequency_cm-1": 50, "speed_km_per_s": 3.8, "lifetime_ps": 65, "percent_of_heat": 1.6}, {"branch": 1, "at": "q = (1/5, 1/13, 1/5)", "equivalent_wavevectors": 8, "frequency_cm-1": 22, "speed_km_per_s": 2.3, "lifetime_ps": 170, "percent_of_heat": 1.6}, {"branch": 1, "at": "q = (0, 0, 1/5)", "equivalent_wavevectors": 2, "frequency_cm-1": 13, "speed_km_per_s": 2.3, "lifetime_ps": 640, "percent_of_heat": 1.5}, {"branch": 2, "at": "q = (1/5, 0, 0)", "equivalent_wavevectors": 2, "frequency_cm-1": 19, "speed_km_per_s": 2.8, "lifetime_ps": 320, "percent_of_heat": 1.4}, {"branch": 2, "at": "q = (0, 0, 1/5)", "equivalent_wavevectors": 2, "frequency_cm-1": 16, "speed_km_per_s": 2.7, "lifetime_ps": 420, "percent_of_heat": 1.4}], "heat_capacity_weighted_anharmonic_linewidth_percent_of_frequency": 0.51, "cubic_forces_at_classical_thermal_displacements_percent_of_harmonic": 15, "four_phonon_percent_of_heat_carrying_phonons_scattering": 5, "tunnelling_percent_of_conductivity": 0}, "ground_state": {"method": "r²SCAN", "program": "dft", "energy_above_hull_meV_per_atom": 0, "magnetic_order": "none"}, "notes_on_the_results": {"notes": ["The conductivity would be 6% higher without four-phonon scattering, and 6% lower in the relaxation-time approximation.", "Our own correction for the longest sound waves, which phono3py's mesh samples poorly, gives 10% of the conductivity.", "By the fitted force constants, the lowest optical mode at Γ is 32 cm⁻¹, with 47% of its kinetic energy on Ga, 35% on S (17% on S2 and 13% on S1) and 18% on Rh; and the lowest mode of the waves that double the cell, at q = (1/2, 0, 1/2), is 29 cm⁻¹, with 44% of its kinetic energy on Rh, 37% on S (15% on S3 and 11% on S1) and 19% on Ga. Under 40 cm⁻¹ the fit can be off by tens of cm⁻¹, and can hide a weak instability. A mode can be low because its atoms are heavy, so these shares needn't show which atom is held most loosely.", "A separate calculation of its harmonic spectrum, by frozen waves, found no imaginary mode at its own wavevectors."]}, "run_times": {"this_property": ["Drawing of randomly displaced supercells: 2 s on 4 vCPUs (AMD EPYC).", "r²SCAN single point, 74 runs: from 9 s (60 atoms, 2×2×2 k-mesh) to 49 s (100 atoms, 2×2×2 k-mesh) on 16 vCPUs, summing to 25 min.", "r²SCAN DFPT permittivity and Born charges with their ground state (20 atoms, 40 k-points, further k-points of its own for the field's response): 51 s on 16 vCPUs (AMD EPYC).", "phono3py and FourPhonon, phonon Boltzmann transport with three-phonon scattering and randomly sampled four-phonon processes, after a fit of force constants to given forces (20 atoms, 325 three-phonon q-points): 3.4 min on 16 vCPUs (AMD EPYC).", "Together these used 7.8 vCPU-hours."]}}